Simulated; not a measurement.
{"formula": "AgInGeTe4", "space_group": "I-4", "property": "Seebeck coefficient against doping and temperature", "of": {"carriers": "electrons"}, "method": {"name": "Boltzmann equation at a constant relaxation time, on r²SCAN's bands with spin–orbit coupling and without rVV10", "program": "The DFT code and BoltzTraP2 26.3.1", "known_error": "In our tests on 18 doped crystals with gaps under 1 eV in r²SCAN, it missed 76 measured coefficients by 24 μV/K in the median, and nine in ten by under 100."}, "notes": ["BoltzTraP2 interpolated the bands from 256 k-points that symmetry leaves distinct, and misses further points near the edges by about 1 meV.", "Each mass is that of one parabolic band with as many electrons and the same conductivity or Seebeck coefficient. Those are of the electrons alone, and count the undoped crystal's own among them.", "The values without an axis are for grains of all orientations side by side.", "While one sign of carrier conducts, the coefficient depends on how the relaxation time changes with energy, and not on its length. The second set of values has scattering in proportion to the density of states, which in doped crystals missed measurements by more, nearly always falling short, and sometimes had the wrong sign.", "Doping only moves the Fermi level in the static crystal's bands, which is crude at 10²¹ per cm³. Phonon drag and polarons are left out, and whether the crystal can be so doped or so heated isn't calculated.", "The remaining notes are on the crystal's structure and ground state.", "r²SCAN+rVV10 puts Cu's and Ag's filled d levels too high, so such a compound's gap is typically 0.6 to 1.1 eV too narrow, and can close.", "With spin–orbit coupling a gap in r²SCAN+rVV10 is usually too narrow, so it needn't be nearer the real one than the gap without."], "caution": "Some of these results are doubtful; see the notes after them.", "structure": {"cell": {"a": 6.145, "c": 11.901}, "sites": [["Ag", "2a", 0, 0, 0], ["In", "2c", 0, 0.5, 0.25], ["Ge", "2b", 0, 0, 0.5], ["Te", "8g", 0.2054, 0.2677, 0.6329]], "relaxed_in": "r²SCAN+rVV10", "starting_structure": "a guess, made by putting other elements into another crystal's structure, and relaxing or resizing it with learned potentials"}, "values": {"net_doping_per_cm3": [1e+18, 1e+19, 1e+20, 1e+21], "seebeck_coefficient_microvolt_per_K": {"300 K": [-437, -248, -120, -51], "600 K": [-577, -385, -213, -88], "900 K": [-181, -447, -276, -117]}, "seebeck_coefficient_with_scattering_by_density_of_states_microvolt_per_K": {"300 K": [-365, -177, -40, 11], "600 K": [-466, -274, -102, 0], "900 K": [-78, -328, -161, -25]}, "seebeck_coefficient_by_axis_microvolt_per_K": {"a": {"300 K": [-439, -250, -125, -55], "600 K": [-584, -393, -221, -94], "900 K": [-158, -454, -284, -123]}, "c": {"300 K": [-435, -246, -114, -45], "600 K": [-568, -375, -203, -79], "900 K": [-221, -437, -264, -106]}}, "conductivity_over_relaxation_time_1e18_per_ohm_m_s": {"300 K": [0.046, 0.46, 4.3, 31], "600 K": [0.041, 0.4, 3.8, 27], "900 K": [0.079, 0.33, 3.1, 23]}, "conductivity_over_relaxation_time_by_axis_1e18_per_ohm_m_s": {"a": {"300 K": [0.039, 0.39, 3.7, 29], "600 K": [0.036, 0.35, 3.4, 25], "900 K": [0.074, 0.3, 2.8, 22]}, "c": {"300 K": [0.061, 0.6, 5.5, 34], "600 K": [0.051, 0.5, 4.6, 29], "900 K": [0.089, 0.39, 3.6, 24]}}, "undoped_seebeck_coefficient_microvolt_per_K": {"600 K": 74, "900 K": 81}, "undoped_seebeck_coefficient_with_scattering_by_density_of_states_microvolt_per_K": {"600 K": 134, "900 K": 133}, "undoped_seebeck_coefficient_by_axis_microvolt_per_K": {"a": {"600 K": 131, "900 K": 108}, "c": {"600 K": -25, "900 K": 33}}, "undoped_conductivity_over_relaxation_time_1e18_per_ohm_m_s": {"600 K": 0.0034, "900 K": 0.076}, "undoped_conductivity_over_relaxation_time_by_axis_1e18_per_ohm_m_s": {"a": {"600 K": 0.0033, "900 K": 0.073}, "c": {"600 K": 0.0038, "900 K": 0.081}}, "undoped_carriers_of_each_sign_per_cm3": {"600 K": 3.8e+16, "900 K": 9.9e+17}, "fermi_level_above_the_conduction_band_bottom_eV": {"300 K": [-0.06, 0.0, 0.11, 0.29], "600 K": [-0.2, -0.08, 0.06, 0.26], "900 K": [-0.34, -0.19, -0.01, 0.23]}, "conductivity_mass_in_electron_masses": {"300 K": [0.61, 0.62, 0.66, 0.92], "600 K": [0.69, 0.7, 0.74, 1.1], "900 K": [0.87, 0.88, 0.92, 1.2]}, "seebeck_mass_in_electron_masses": {"300 K": [0.65, 0.67, 0.97, 1.7], "600 K": [0.98, 1.0, 1.2, 1.6], "900 K": [1.2, 1.2, 1.3, 1.4]}, "highest_power_factor_over_relaxation_time_1e10_W_per_m_K2_s": {"300 K": 8.6, "600 K": 24, "900 K": 34}, "doping_at_that_power_factor_per_cm3": {"300 K": 7e+20, "600 K": 5e+20, "900 K": 5e+20}, "seebeck_coefficient_at_that_power_factor_microvolt_per_K": {"300 K": -61, "600 K": -124, "900 K": -159}, "with_a_coefficient_of_at_least_100_microvolt_per_K": {"highest_power_factor_over_relaxation_time_1e10_W_per_m_K2_s": {"300 K": 7.5}, "doping_at_that_power_factor_per_cm3": {"300 K": 2e+20}, "seebeck_coefficient_at_that_power_factor_microvolt_per_K": {"300 K": -100}}, "gap_of_these_bands_eV": 0.72}, "ground_state": {"method": "r²SCAN+rVV10", "program": "dft", "energy_above_hull_meV_per_atom": 0, "magnetic_order": "none"}, "notes_on_the_results": {"notes": ["The undoped crystal's own electrons and holes change the coefficient by 10 μV/K or more up to 10¹⁹ per cm³ at 900 K, and the second set's often at heavier doping and lower temperature too. Those values hang on the gap, and on giving electrons and holes the same relaxation time. r²SCAN usually makes a gap too narrow. HSE06 gives these bands a gap of 1.10 eV.", "The bands have a gap of 0.72 eV, against a gap of 0.95 eV without spin–orbit coupling.", "Within 0.3 eV of their bottom, the conduction bands have minima at the zone-boundary point k = (0, 0, 1) (one valley), at Γ (one valley, 0.10 eV higher) and at the zone-boundary point k = (0.5, 0.5, 0) (2 valleys, 0.12 eV higher). Here k is in the reciprocal axes of the conventional cell. Valleys with a barrier of under 15 meV between them count as one.", "The undoped values hang on the gap, and the coefficient above all on the assumption that electrons and holes have the same relaxation time. At 600 K they hold only for a perfect crystal, since a real one's defects can outnumber so few carriers. At 300 K the gap is too wide for the sums to give them.", "The highest power factor is sought among the dopings of 10¹⁷ to 10²¹ per cm³ that give the coefficient the carriers' own sign, and leave the Fermi level within 0.5 eV of the gap. At 300 K its coefficient is under 100 μV/K in size, so the carriers' own conduction of heat would leave a poor thermoelectric."]}, "run_times": {"this_property": ["r²SCAN single point, 2 runs (7 atoms): 10 s (4×4×4 k-mesh) and 28 s (200 k-points) on 4 vCPUs (AMD EPYC).", "r²SCAN single point with band energies, 2 runs (7 atoms, 5×5×5 k-mesh): 14 s (bands at 6 k-points) and 27 s (bands at 87 k-points) on 4 vCPUs (AMD EPYC).", "r²SCAN+SOC single point with band energies, 4 runs (7 atoms, 75 k-points): from 9 s (bands at 11 k-points) to 45 s (bands at 136 k-points) on 16 vCPUs (AMD EPYC), summing to 98 s.", "BoltzTraP2, band interpolation and Boltzmann transport (7 atoms, 10 bands, 256 irreducible k-points): 12 s on 4 vCPUs (Intel Xeon).", "BoltzTraP2, band interpolation and search for valleys (7 atoms, 10 bands, 256 irreducible k-points): 10 s on 4 vCPUs (Intel Xeon).", "Together these used 33 vCPU-minutes."]}}